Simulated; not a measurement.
{"formula": "Sc6SiTe2", "space_group": "Pnma", "property": "Bader charges", "method": {"name": "r²SCAN, with Bader's analysis of the density", "program": "our DFT code", "known_error": "In our tests on over 100 crystals, our DFT code's and VASP's mean charges of an element differed by 0.01 e in the median, and by about 0.3 e at most, in perchlorates, where our DFT code's match a calculation with all the electrons."}, "notes": ["Sites are numbered by element in the order of the structure's list, and are given only where an element's atoms differ by 0.05 e or more.", "A Bader charge is not an oxidation state: in a salt it's usually smaller, and in an alloy it also counts how the atoms share the space.", "Our own script averages the atoms' charges, and gives any maximum of the density on a bond between two like atoms of a non-metal or metalloid to those atoms.", "Electrons between the atoms, as in an electride, count as an atom's unless the density has a maximum there.", "The values leave out spin–orbit coupling."], "caution": "The crystal's structure or ground state is in some doubt; see the notes after the results.", "values": {"mean_charges_e": {"Sc": 0.97, "Si": -2.57, "Te": -1.64}, "charges_of_unlike_sites_e": {"Sc1": 0.65, "Sc2": 0.8, "Sc3": 1.12, "Sc4": 1.22, "Sc5": 0.65, "Sc6": 1.4, "Te1": -1.59, "Te2": -1.68}, "mean_basin_volumes_Å3": {"Sc": 16.5, "Si": 33.4, "Te": 36.7}}, "structure": {"cell": {"a": 19.479, "b": 3.982, "c": 10.604}, "sites": [["Sc", "4c", 0.0043, 0.25, 0.1087], ["Sc", "4c", 0.1065, 0.25, 0.8282], ["Sc", "4c", 0.1535, 0.25, 0.5399], ["Sc", "4c", 0.2749, 0.25, 0.2491], ["Sc", "4c", 0.3621, 0.25, 0.5696], ["Sc", "4c", 0.4774, 0.25, 0.881], ["Si", "4c", 0.4232, 0.25, 0.1471], ["Te", "4c", 0.1238, 0.25, 0.2751], ["Te", "4c", 0.2377, 0.25, 0.966]], "relaxed_in": "r²SCAN", "starting_structure": "a guess, made by putting other elements into another crystal's structure, and relaxing or resizing it with learned potentials"}, "ground_state": {"method": "r²SCAN", "program": "our DFT code", "energy_above_hull_meV_per_atom": 0, "magnetic_order": "antiferromagnetic", "kind_of_order_is_decided_in_this_method": false}, "notes_on_the_results": {"notes": ["The remaining notes are on the crystal's structure and ground state.", "The magnetic order is undecided, since the lowest states are too close to rank with confidence. Only some starts reach its moments, and DFT often gives such a metal moments that the real one lacks, so this one's may not be real."]}, "run_times": {"this_property": ["Our DFT code, r²SCAN single point with Bader charges (72 atoms, 60 k-points, spin-polarised): 32 min on 16 vCPUs (AMD EPYC)."]}}